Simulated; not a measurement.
{"formula": "MnCm6Si2S14", "space_group": "P3", "property": "orbital make-up of the electronic states", "method": {"name": "r²SCAN, with Löwdin's projections of the states", "program": "our DFT code", "known_error": "In our tests on 61 crystals, our DFT code and VASP agreed within 0.05 eV on a centre and 1 point on a share nine times in ten, but another choice of orbitals often changes a share by 10 to 60% of itself, and typically moves a centre by 0.1 eV, or by 0.3 for an early metal's d and 0.7 for a metal's p."}, "notes": ["Our DFT code projects the states on free atoms' orbitals, made orthogonal by Löwdin's method, and our own script averages over energy, so counts and shares are approximate.", "A shell's centre is the mean energy of the middle 80% of its filled states, over all its element's atoms, and its marks are the means around their 10% and 90% points. Its count includes its share of the bonds, so a formally empty shell has one too.", "Energies are from the valence-band top, and states are counted down to −12 eV, or −17 for Cm 6d, Si 3p and S 3p. A shell may have gaps between its marks, so its centre is a mean and needn't be a level. Weight in a distant band can pull a mark far out, and the centre too.", "In reality the 5f states of Cm are much changed by spin–orbit coupling and by correlation, which are left out, so their figures are only a rough guide.", "The shares of the highest filled and the lowest empty state are means over any states that are degenerate with them. Those within 0.3 eV can differ, since a flatter band nearby can outweigh that state.", "The rest of the states lies in shells that aren't named, such as most elements' outer s, or in no orbital, as between the atoms. Most metals' empty p shells aren't projected on, so their neighbours' counts and shares take in part of that weight.", "The d shell of Cm is wide enough to take in part of the neighbours' states, so its weight in the filled states can be too high.", "The remaining notes are on the crystal's structure and ground state.", "Nearly all the compounds of Cm from which the hull is built are copies of like elements' compounds, so a missing competing phase is likelier than usual.", "r²SCAN can choose the wrong magnetic order, or give one to a crystal that really has none."], "caution": "The crystal's structure or ground state is in some doubt; see the notes after the results.", "values": {"filled_shells": {"Mn 3d": {"electrons_per_atom": 5.3, "centre_eV": -2.59, "lower_mark_eV": -4.0, "upper_mark_eV": -0.5}, "Cm 6d": {"electrons_per_atom": 1.8, "centre_eV": null, "lower_mark_eV": null, "upper_mark_eV": -1.5}, "Cm 5f": {"electrons_per_atom": 7.1, "centre_eV": -2.99, "lower_mark_eV": -3.4, "upper_mark_eV": -2.3}, "Si 3p": {"electrons_per_atom": 2.1, "centre_eV": null, "lower_mark_eV": null, "upper_mark_eV": -3.4}, "S 3p": {"electrons_per_atom": 4.6, "centre_eV": -2.86, "lower_mark_eV": -5.1, "upper_mark_eV": -1.2}}, "shares_within_0.3_eV_of_the_valence_band_top_percent": {"S 3p": 57, "Mn 3d": 30, "Cm 6d": 5, "Cm 5f": 4, "the rest": 4}, "shares_within_0.3_eV_of_the_conduction_band_bottom_percent": {"Cm 5f": 38, "Cm 6d": 35, "Mn 3d": 14, "S 3p": 4, "Si 3p": 1, "the rest": 8}, "shares_of_the_highest_filled_state_percent": {"S 3p": 59, "Mn 3d": 28, "Cm 6d": 5, "Cm 5f": 4, "the rest": 3}, "shares_of_the_lowest_empty_state_percent": {"Cm 6d": 60, "Cm 5f": 23, "S 3p": 4, "Si 3p": 2, "the rest": 11}}, "structure": {"cell": {"a": 10.06, "c": 5.696}, "sites": [["Mn", "1a", 0, 0, 0.0067], ["Cm", "3d", 0.1254, 0.3571, 0.2434], ["Cm", "3d", 0.3568, 0.2312, 0.7374], ["Si", "1b", "1/3", "2/3", 0.6573], ["Si", "1c", "2/3", "1/3", 0.1492], ["S", "1b", "1/3", "2/3", 0.0246], ["S", "1c", "2/3", "1/3", 0.5171], ["S", "3d", 0.0882, 0.2472, 0.7707], ["S", "3d", 0.1105, 0.5877, 0.5119], ["S", "3d", 0.247, 0.1612, 0.2513], ["S", "3d", 0.5228, 0.1102, 0.0055]], "relaxed_in": "r²SCAN", "starting_structure": "a guess, made by putting other elements into another crystal's structure, with its cell estimated from like compounds, by learned potentials and a fit to DFT's volumes"}, "ground_state": {"method": "r²SCAN", "program": "our DFT code", "energy_above_hull_meV_per_atom": 0, "magnetic_order": "antiferromagnetic"}, "notes_on_the_results": {"notes": ["Part of Cm 6d lies far down, among the s bands, which pull its lower mark down to −12.6 eV, and can pull its centre too, which comes out at −4.52 eV, so neither is given as a value.", "Part of Si 3p lies far down, among the s bands, which pull its lower mark down to −13.2 eV, and can pull its centre too, which comes out at −7.51 eV, so neither is given as a value.", "The remaining notes are on the crystal's structure and ground state.", "Without a U, the gap in r²SCAN of a compound with moments on an open d shell can be several times too narrow."]}, "run_times": {"this_property": ["Our DFT code, r²SCAN single point with density of states (46 atoms, 3×3×3 k-mesh, 245-point k-mesh for the density of states, spin-polarised): 15 min on 16 vCPUs (Intel Xeon)."]}}